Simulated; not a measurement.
{"material": "P4/mmm CoPt(100) on Cmc2₁ Y₃GaO₆(110)", "family": "metals on semiconductors and insulators", "design": {"substrate": "Y3GaO6", "film": "CoPt", "fit": 1}, "method": "One abrupt interface between two stoichiometric slabs in vacuum, at 0 K, with the film strained to the substrate. Indices are on the axes of each space group's standard setting. Each crystal was relaxed beforehand in r²SCAN+rVV10 in VASP. The learned potential PET-MAD ranked its faces and endings, and with D3 chose the arrangement, and but for magnetic metals and some other magnets set the film's thinning and inner displacements and each slab's far face, which DFT holds as they are. r²SCAN+rVV10 in our DFT code (PAW, 480 eV, dipole correction) relaxed up to 6 Å on each side of the interface, and the same atoms of each slab alone, for up to three pairs of endings. The values are those of the pair with the highest work of separation less the cost of its two cuts, which is the potential's less what the bare slabs gain in DFT. Band edges are those of the unstrained bulk crystals in HSE06, plus any spin–orbit shift from r²SCAN in VASP, lined up by the atoms' potentials in each slab's middle, and followed to the interface along any field there.", "check_against_measurements": {"summary": "The barriers were compared with published measurements on 249 pairs, whatever face was measured and with a pair's two barriers related by its measured gap, and were 0.45 eV off for electrons and 0.53 for holes (root mean square), with the largest misses on wide gaps. Their differences between two substrates under one metal beat predicting none, though for electrons only narrowly without the gaps of over 5 eV, but those between two metals on one substrate didn't: they were 0.44 eV off against 0.38, though 70% of those measured at 0.2 eV or more had the right sign. The works were compared with those of 62 pairs, mostly from liquid drops on ceramics or glass and then raised by 28% (the median by which the solid metals' calculated surface energies exceed their liquids' measured surface tensions), and were 0.76 J/m² too high on average, most of all on nitrides, SiC and diamond, and their differences were worse than predicting none (1.04 against 0.54 J/m²). The dipole is unchecked. Where two metals' barriers were calculated to differ by 0.65 eV or more, the measured difference was typically a third of that, so a ranking of metals is the calculation's, and may not hold in real contacts. The 25 electron barriers that were calculated at 0.6 eV or less, with 1.5 eV or more for holes, were 0.5 eV too low on average. About a fifth of the library was added after this comparison: most of its magnets, ordered alloys and semimetals, every crystal of over 24 atoms, and those with Pr, Nd or a noble gas. Eleven electron barriers with those metals, seven of them Cr's, were then 0.77 eV off, or 0.43 without Cr on BN, which was 2.2 eV too low. Three more were stopped unfinished.", "properties": {"electron barrier": {"bar": "missed, with an error in a change of substrate of 0.63 eV, against a bar of 0.40 and 1.31 for predicting no change", "least_change_taken_as_resolved": "0.65 eV"}, "hole barrier": {"bar": "missed, with an error in a change of substrate of 0.80 eV, against a bar of 0.40 and 1.71 for predicting no change", "least_change_taken_as_resolved": "0.8 eV"}}, "failed": {"a barrier's change between two metals on one substrate": "an error of 0.44 eV, against a bar of 0.40 and 0.38 for predicting no change", "work of separation": "an error in a change of 1.04 J/m², against a bar of 0.45 and 0.54 for predicting no change"}}, "known_limit": "Against measurements of liquid metals on crystals with a gap, this method's works of separation did worse than predicting no change. They are those of ideal, clean faces, and can be many times the measured ones, above all on diamond, SiC and nitrides.", "warnings": ["Nothing tests how far the two crystals would react in time, or whether this interface could be grown. Other faces, endings or oxygen contents can give very different values."], "substrate": {"formula": "Y3GaO6", "space_group": "Cmc2_1", "lattice_lengths_A": [8.82, 11.061, 5.396], "face": "(110)", "cells_in_the_ending": 1, "outer_planes_before_relaxing": "O, YO at 0.4 Å, GaO at 1.1 Å, YO at 1.9 Å", "on_the_relaxed_bare_face": "each element's outermost atom lies at a depth of 0.0 Å for O, 0.3 Å for Y and 0.7 Å for Ga", "hse06_gap_eV": 5.43, "r2scan_rvv10_gap_without_spin_orbit_coupling_eV": 4.34, "spin_orbit_coupling_included": true, "bare_ionisation_energy_eV": 6.37, "bare_electron_affinity_eV": 0.93}, "film": {"formula": "CoPt", "space_group": "P4/mmm", "lattice_lengths_A": [2.672, 2.672, 3.711], "face": "(100)", "cells_in_the_ending": 1, "outer_planes_before_relaxing": "Pt, Co at 1.3 Å, Pt at 2.7 Å", "on_the_relaxed_bare_face": "each element's outermost atom lies at a depth of 0.0 Å for Pt and 1.3 Å for Co", "note": "The lattice lengths are the unstrained crystal's, and the bare levels the strained film's.", "bare_work_function_eV": 4.78}, "fit": "4 cells of CoPt(100) on 1 of Y₃GaO₆(110), with [010] along [001], in 38.2 Å² and 100 atoms; the film is strained by +1.0% and −4.7% in the plane and +2.1% along its normal", "values": {"electron_barrier_eV": 2.5, "hole_barrier_eV": 2.94, "work_of_separation_J_per_m2": 1.74, "shortest_distance_across_A": 2.09, "interface_dipole_eV": 1.35}, "standard_errors": {}, "definitions": {"electron_barrier_eV": "The substrate's conduction edge less the Fermi level.", "hole_barrier_eV": "The Fermi level less the substrate's valence edge.", "work_of_separation_J_per_m2": "The energy to part the interface into two relaxed slabs, with the film still strained.", "shortest_distance_across_A": "The shortest distance between an atom of the substrate and one of the film.", "interface_dipole_eV": "How far joining raises the film's levels against the substrate's, from where a common vacuum level puts them."}, "search": ["the learned potential PET-MAD, with D3's dispersion, relaxed 32 placings of 2 pairs of endings, and has a work of separation of 1.71 J/m² for this one", "Y₃GaO₆ ends, before relaxing and in one cell of its face, in O, YO at 0.4 Å, GaO at 1.1 Å, YO at 1.9 Å", "CoPt ends, before relaxing and in one cell of its face, in Pt, Co at 1.3 Å, Pt at 2.7 Å", "CoPt's (100) is (110) on the fcc-like axes that are often used for it", "the potential has no spin, and was given Ni in place of Co", "in the search, ferromagnetic CoPt kept its bulk's structure throughout"], "other_endings": ["in the same DFT with CoPt ending in Co, Pt at 1.3 Å, Co at 2.7 Å, which ranks 0.12 J/m² behind: electron barrier 2.02 eV, hole barrier 3.41 eV, dipole +1.38 eV and work of separation 1.51 J/m², with a bare work function of 4.34 eV for CoPt and Co–O nearest across (its joined cell's furthest atom, of O, moved 0.35 Å)"], "bonding": "shortest distance across 2.09 Å (Pt–O, the film's atom first); contacts within 1.17 times their covalent radii and 0.7 Å of both atoms' shortest: Pt–O 5.2 per nm² at 2.09–2.15 Å, Pt–Y 7.9 per nm² at 3.17–3.71 Å, Co–Y 2.6 per nm² at 3.24 Å", "structure": {"cell_A": [[5.396, 0.0, 0.0], [0.0, 7.073, 0.0], [0.0, 0.0, 48.0]], "symbols": "O Y O Ga O Y O O Y O O Y O O Y O Ga O Y O O Y O Ga O Y O O Y O O Y O O Y O Ga O Y O O Y O Ga O Y O O Y O O Y O O Y O Ga O Y O Co Pt Co Pt Co Pt Co Pt Co Pt Co Pt Co Pt Co Pt Co Pt Co Pt Co Pt Co Pt Co Pt Co Pt Co Pt Co Pt Co Pt Co Pt Co Pt Co Pt", "substrate_atoms": 60, "positions_from_the_learned_potential_A": [[1.51, 6.77, 7.03], [2.26, 4.75, 7.31], [1.37, 2.82, 7.28], [2.21, 1.25, 7.77], [3.99, 1.38, 8.1], [5.18, 6.66, 8.69], [3.93, 4.74, 8.58], [1.18, 4.93, 9.14], [5.35, 3.0, 9.22], [1.27, 1.09, 9.45], [3.99, 6.8, 10.59], [2.69, 4.8, 10.75], [3.92, 2.92, 10.96], [1.21, 3.19, 11.26], [2.44, 1.34, 11.36], [1.4, 6.39, 11.98], [4.98, 6.58, 12.14], [4.01, 5.1, 12.74], [5.15, 3.15, 12.87], [4.2, 0.84, 13.2], [1.5, 1.51, 13.74], [2.45, 6.28, 14.08], [1.31, 4.33, 14.2], [2.28, 2.85, 14.8], [4.1, 3.04, 14.96], [5.15, 1.02, 15.53], [3.92, 6.24, 15.7], [1.22, 6.53, 15.93], [0.0, 4.61, 16.21], [1.31, 2.59, 16.38], [4.01, 1.34, 17.46], [2.7, 6.38, 17.63], [3.92, 4.47, 17.91], [1.22, 4.76, 18.14], [2.45, 2.9, 18.31], [1.4, 0.88, 18.88], [4.98, 1.08, 19.03], [4.01, 6.67, 19.64], [5.15, 4.72, 19.76], [4.2, 2.41, 20.1], [1.5, 3.09, 20.64], [2.45, 0.78, 20.97], [1.31, 5.9, 21.1], [2.28, 4.42, 21.68], [4.09, 4.6, 21.87], [5.14, 2.59, 22.46], [3.91, 0.75, 22.58], [1.22, 1.01, 22.86], [5.39, 6.2, 23.1], [1.32, 4.18, 23.25], [4.03, 2.84, 24.4], [2.67, 0.92, 24.57], [3.91, 6.1, 24.75], [1.24, 6.29, 25.12], [2.49, 4.4, 25.15], [1.38, 2.51, 25.74], [5.0, 2.65, 26.02], [4.05, 1.16, 26.6], [5.11, 6.29, 26.6], [4.22, 4.2, 26.7], [5.29, 6.34, 40.97], [1.25, 4.57, 39.6], [5.29, 6.34, 38.24], [1.25, 4.57, 36.88], [5.29, 6.34, 35.51], [1.25, 4.57, 34.15], [5.29, 6.34, 32.79], [1.25, 4.57, 31.42], [5.29, 6.34, 30.06], [1.25, 4.57, 28.7], [5.29, 2.8, 40.97], [1.25, 1.04, 39.6], [5.29, 2.8, 38.24], [1.25, 1.04, 36.88], [5.29, 2.8, 35.51], [1.25, 1.04, 34.15], [5.29, 2.8, 32.79], [1.25, 1.04, 31.42], [5.29, 2.8, 30.06], [1.25, 1.04, 28.7], [2.6, 6.34, 40.97], [3.95, 4.57, 39.6], [2.6, 6.34, 38.24], [3.95, 4.57, 36.88], [2.6, 6.34, 35.51], [3.95, 4.57, 34.15], [2.6, 6.34, 32.79], [3.95, 4.57, 31.42], [2.6, 6.34, 30.06], [3.95, 4.57, 28.7], [2.6, 2.8, 40.97], [3.95, 1.04, 39.6], [2.6, 2.8, 38.24], [3.95, 1.04, 36.88], [2.6, 2.8, 35.51], [3.95, 1.04, 34.15], [2.6, 2.8, 32.79], [3.95, 1.04, 31.42], [2.6, 2.8, 30.06], [3.95, 1.04, 28.7]], "relaxed_positions_A": [[1.51, 6.77, 7.03], [2.26, 4.75, 7.31], [1.37, 2.82, 7.28], [2.21, 1.25, 7.77], [3.99, 1.38, 8.1], [5.18, 6.66, 8.69], [3.93, 4.74, 8.58], [1.18, 4.93, 9.14], [5.35, 3.0, 9.22], [1.27, 1.09, 9.45], [3.99, 6.8, 10.59], [2.69, 4.8, 10.75], [3.92, 2.92, 10.96], [1.21, 3.19, 11.26], [2.44, 1.34, 11.36], [1.4, 6.39, 11.98], [4.98, 6.58, 12.14], [4.01, 5.1, 12.74], [5.15, 3.15, 12.87], [4.2, 0.84, 13.2], [1.5, 1.51, 13.74], [2.45, 6.28, 14.08], [1.31, 4.33, 14.2], [2.28, 2.85, 14.8], [4.1, 3.04, 14.96], [5.15, 1.02, 15.53], [3.92, 6.24, 15.7], [1.22, 6.53, 15.93], [0.0, 4.61, 16.21], [1.31, 2.59, 16.38], [4.01, 1.34, 17.46], [2.7, 6.38, 17.63], [3.92, 4.47, 17.91], [1.22, 4.76, 18.14], [2.45, 2.9, 18.31], [1.4, 0.88, 18.88], [4.98, 1.08, 19.03], [4.01, 6.67, 19.64], [5.15, 4.72, 19.76], [4.2, 2.41, 20.1], [1.5, 3.09, 20.64], [2.45, 0.78, 20.97], [1.31, 5.9, 21.1], [2.28, 4.43, 21.68], [4.09, 4.61, 21.86], [5.14, 2.59, 22.43], [3.91, 0.74, 22.58], [1.21, 1.01, 22.85], [5.38, 6.19, 23.11], [1.31, 4.18, 23.25], [4.0, 2.86, 24.36], [2.66, 0.92, 24.57], [3.89, 6.1, 24.77], [1.21, 6.29, 25.14], [2.47, 4.41, 25.16], [1.37, 2.5, 25.73], [4.99, 2.66, 25.96], [4.06, 1.17, 26.56], [5.09, 6.29, 26.62], [4.23, 4.2, 26.68], [5.29, 6.34, 40.97], [1.25, 4.57, 39.61], [5.29, 6.34, 38.25], [1.25, 4.57, 36.88], [5.29, 6.34, 35.52], [1.25, 4.57, 34.16], [5.27, 6.34, 32.84], [1.27, 4.69, 31.46], [5.3, 6.34, 29.85], [1.31, 4.5, 28.69], [5.29, 2.8, 40.97], [1.25, 1.03, 39.61], [5.29, 2.8, 38.25], [1.25, 1.03, 36.88], [5.29, 2.8, 35.52], [1.25, 1.03, 34.16], [5.3, 2.8, 32.74], [1.27, 0.91, 31.44], [5.41, 2.8, 30.17], [1.29, 1.13, 28.71], [2.6, 6.34, 40.97], [3.95, 4.57, 39.61], [2.6, 6.34, 38.25], [3.95, 4.57, 36.88], [2.6, 6.34, 35.52], [3.95, 4.57, 34.16], [2.63, 6.34, 32.87], [3.96, 4.64, 31.41], [2.64, 6.33, 29.83], [3.99, 4.36, 28.75], [2.6, 2.8, 40.97], [3.95, 1.03, 39.61], [2.6, 2.8, 38.25], [3.95, 1.03, 36.88], [2.6, 2.8, 35.52], [3.95, 1.03, 34.16], [2.6, 2.8, 32.77], [3.96, 0.97, 31.39], [2.55, 2.81, 30.24], [3.96, 1.22, 28.71]], "largest_force_eV_per_A": 0.077}, "run_times": ["structure search with the learned potential PET-MAD and D3 (100 atoms): 148 s on 16 vCPUs (AMD EPYC).", "r²SCAN+rVV10 potentials and edges of a bulk crystal in our DFT code (20 atoms): 9 s on 16 vCPUs (AMD EPYC).", "HSE06 band edges of a bulk crystal in our DFT code (20 atoms): 7 s on 60 vCPUs (AMD EPYC).", "r²SCAN+rVV10 relaxation of a slab in our DFT code, 5 runs (40 to 100 atoms): 72 to 2,123 s each on 16 vCPUs (AMD EPYC, Intel Xeon).", "r²SCAN+rVV10 single point of a slab in our DFT code, 2 runs (100 atoms): 595 to 704 s each on 60 vCPUs (AMD EPYC, Intel Xeon).", "r²SCAN+rVV10 single point of a slab in our DFT code, 3 runs (40 to 60 atoms): 76 to 171 s each on 16 vCPUs (AMD EPYC, Intel Xeon)."]}